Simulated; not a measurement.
{"material": "Pm-3m ScPd₃(110) on P-4m2 InGaP₂(100) [zincblende (110)]", "family": "metals on semiconductors and insulators", "design": {"substrate": "InGaP2", "film": "ScPd3", "fit": 1}, "method": "One abrupt interface between two stoichiometric slabs in vacuum, at 0 K, with the film strained to the substrate. Indices are on the axes of each space group's standard setting. Each crystal was relaxed beforehand in r²SCAN+rVV10 in VASP. The learned potential PET-MAD ranked its faces and endings, and with D3 chose the arrangement, and but for magnetic metals and some other magnets set the film's thinning and inner displacements and each slab's far face, which DFT holds as they are. r²SCAN+rVV10 in our DFT code (PAW, 480 eV, dipole correction) relaxed up to 6 Å on each side of the interface, and the same atoms of each slab alone, for up to three pairs of endings. The values are those of the pair with the highest work of separation less the cost of its two cuts, which is the potential's less what the bare slabs gain in DFT. Band edges are those of the unstrained bulk crystals in HSE06, plus any spin–orbit shift from r²SCAN in VASP, lined up by the atoms' potentials in each slab's middle, and followed to the interface along any field there.", "check_against_measurements": {"summary": "The barriers were compared with published measurements on 249 pairs, whatever face was measured and with a pair's two barriers related by its measured gap, and were 0.45 eV off for electrons and 0.53 for holes (root mean square), with the largest misses on wide gaps. Their differences between two substrates under one metal beat predicting none, though for electrons only narrowly without the gaps of over 5 eV, but those between two metals on one substrate didn't: they were 0.44 eV off against 0.38, though 70% of those measured at 0.2 eV or more had the right sign. The works were compared with those of 62 pairs, mostly from liquid drops on ceramics or glass and then raised by 28% (the median by which the solid metals' calculated surface energies exceed their liquids' measured surface tensions), and were 0.76 J/m² too high on average, most of all on nitrides, SiC and diamond, and their differences were worse than predicting none (1.04 against 0.54 J/m²). The dipole is unchecked. Where two metals' barriers were calculated to differ by 0.65 eV or more, the measured difference was typically a third of that, so a ranking of metals is the calculation's, and may not hold in real contacts. The 25 electron barriers that were calculated at 0.6 eV or less, with 1.5 eV or more for holes, were 0.5 eV too low on average. About a fifth of the library was added after this comparison: most of its magnets, ordered alloys and semimetals, every crystal of over 24 atoms, and those with Pr, Nd or a noble gas. Eleven electron barriers with those metals, seven of them Cr's, were then 0.77 eV off, or 0.43 without Cr on BN, which was 2.2 eV too low. Three more were stopped unfinished.", "properties": {"electron barrier": {"bar": "missed, with an error in a change of substrate of 0.63 eV, against a bar of 0.40 and 1.31 for predicting no change", "least_change_taken_as_resolved": "0.65 eV"}, "hole barrier": {"bar": "missed, with an error in a change of substrate of 0.80 eV, against a bar of 0.40 and 1.71 for predicting no change", "least_change_taken_as_resolved": "0.8 eV"}}, "failed": {"a barrier's change between two metals on one substrate": "an error of 0.44 eV, against a bar of 0.40 and 0.38 for predicting no change", "work of separation": "an error in a change of 1.04 J/m², against a bar of 0.45 and 0.54 for predicting no change"}}, "known_limit": "Against measurements of liquid metals on crystals with a gap, this method's works of separation did worse than predicting no change. They are those of ideal, clean faces, and can be many times the measured ones, above all on diamond, SiC and nitrides.", "warnings": ["Under this face, InGaP₂'s ordered cell has planes with unlike shares of In and Ga, where a random alloy's are alike. So its bare levels and the values belong to this ordering and ending, and needn't be the alloy's.", "InGaP₂ is a small ordered cell, which stands for a crystal whose mixed atoms are usually disordered. Its gap and band edges may differ from a random one's by a few tenths of an eV.", "Nothing tests how far the two crystals would react in time, or whether this interface could be grown. Other faces, endings or oxygen contents can give very different values."], "substrate": {"formula": "InGaP2", "space_group": "P-4m2", "lattice_lengths_A": [3.985, 3.985, 5.709], "face": "(100)", "cells_in_the_ending": 1, "outer_planes_before_relaxing": "InP, GaP at 2.0 Å", "on_the_relaxed_bare_face": "each element's outermost atom lies at a depth of 0.0 Å for P, 0.6 Å for In and 2.1 Å for Ga", "hse06_gap_eV": 1.78, "r2scan_rvv10_gap_without_spin_orbit_coupling_eV": 1.39, "spin_orbit_coupling_included": true, "bare_ionisation_energy_eV": 5.42, "bare_electron_affinity_eV": 3.64}, "film": {"formula": "ScPd3", "space_group": "Pm-3m", "lattice_lengths_A": [3.966, 3.966, 3.966], "face": "(110)", "cells_in_the_ending": 1, "outer_planes_before_relaxing": "Pd, ScPd at 1.4 Å, Pd₂ at 2.8 Å (the cut goes through a plane of Pd₂, and leaves it partly filled, with Pd)", "on_the_relaxed_bare_face": "each element's outermost atom lies at a depth of 0.0 Å for Pd and 1.3 Å for Sc", "note": "The lattice lengths are the unstrained crystal's, and the bare levels the strained film's.", "bare_work_function_eV": 4.17}, "fit": "1 cell of ScPd₃(110) on 1 of InGaP₂(100), with [001] along [010], in 22.7 Å² and 44 atoms; the film is strained by +1.8% and +0.5% in the plane and −0.5% along its normal", "values": {"electron_barrier_eV": 0.97, "hole_barrier_eV": 0.81, "work_of_separation_J_per_m2": 2.89, "shortest_distance_across_A": 2.39, "interface_dipole_eV": -0.43}, "standard_errors": {}, "definitions": {"electron_barrier_eV": "The substrate's conduction edge less the Fermi level.", "hole_barrier_eV": "The Fermi level less the substrate's valence edge.", "work_of_separation_J_per_m2": "The energy to part the interface into two relaxed slabs, with the film still strained.", "shortest_distance_across_A": "The shortest distance between an atom of the substrate and one of the film.", "interface_dipole_eV": "How far joining raises the film's levels against the substrate's, from where a common vacuum level puts them."}, "search": ["the learned potential PET-MAD, with D3's dispersion, relaxed 64 placings of 6 pairs of endings, and has a work of separation of 2.85 J/m² for this one", "InGaP₂ ends, before relaxing and in one cell of its face, in InP, GaP at 2.0 Å", "ScPd₃ ends, before relaxing and in one cell of its face, in Pd, ScPd at 1.4 Å, Pd₂ at 2.8 Å (the cut goes through a plane of Pd₂, and leaves it partly filled, with Pd)", "InGaP₂'s indices are on its ordered cell's axes, and its (100) is the (110) face of its parent zincblende"], "other_endings": ["in the same DFT with ScPd₃ ending in Pd₂, ScPd at 1.4 Å, Pd₂ at 2.8 Å, which ranks 0.32 J/m² behind: electron barrier 0.98 eV, hole barrier 0.80 eV, dipole −0.11 eV and work of separation 2.39 J/m², with a bare work function of 4.51 eV for ScPd₃ and Pd–P nearest across (its joined cell's furthest atom, of In, moved 0.21 Å)", "in the same DFT with InGaP₂ ending in GaP, InP at 2.0 Å and ScPd₃ ending in Pd₂, ScPd at 1.4 Å, Pd₂ at 2.8 Å, which ranks 0.44 J/m² behind: electron barrier 0.87 eV, hole barrier 0.91 eV, dipole −0.34 eV and work of separation 2.27 J/m², with a bare ionisation energy of 5.76 eV for InGaP₂, a bare work function of 4.51 eV for ScPd₃ and Pd–P nearest across (its joined cell's furthest atom, of P, moved 0.19 Å)"], "bonding": "shortest distance across 2.39 Å (Pd–P, the film's atom first); contacts within 1.17 times their covalent radii and 0.7 Å of both atoms' shortest: Pd–P 8.8 per nm² at 2.39 Å, Sc–P 4.4 per nm² at 2.60 Å, Pd–In 22.0 per nm² at 2.80–2.94 Å, Sc–In 8.8 per nm² at 3.15 Å", "structure": {"cell_A": [[3.985, 0.0, 0.0], [0.0, 5.709, 0.0], [0.0, 0.0, 50.4]], "symbols": "Ga P In P Ga P In P Ga P In P Ga P In P Ga P In P Ga P In P Pd Sc Pd Pd Pd Sc Pd Pd Pd Sc Pd Pd Pd Sc Pd Pd Pd Sc Pd Pd", "substrate_atoms": 24, "positions_from_the_learned_potential_A": [[1.99, 2.5, 7.56], [3.98, 1.45, 6.86], [0.0, 0.02, 9.0], [1.99, 4.18, 9.18], [1.99, 2.84, 11.15], [0.0, 1.52, 11.08], [0.0, 0.0, 13.11], [1.99, 4.16, 13.11], [1.99, 2.85, 15.1], [0.0, 1.55, 15.1], [0.0, 0.0, 17.09], [1.99, 4.16, 17.09], [1.99, 2.85, 19.08], [0.0, 1.55, 19.08], [0.0, 0.0, 21.08], [1.99, 4.16, 21.08], [1.99, 2.85, 23.07], [0.0, 1.55, 23.07], [3.98, 0.02, 25.11], [1.99, 4.19, 25.0], [1.99, 2.9, 26.95], [3.98, 1.58, 27.12], [3.98, 0.7, 29.53], [1.99, 4.31, 28.87], [3.97, 3.37, 43.54], [1.99, 4.78, 42.29], [1.98, 1.91, 42.23], [3.97, 0.5, 41.0], [3.97, 3.37, 40.9], [1.98, 1.95, 39.55], [1.98, 4.82, 39.56], [3.97, 3.37, 38.18], [3.97, 0.52, 38.18], [1.98, 4.8, 36.78], [1.98, 1.95, 36.78], [3.97, 0.54, 35.37], [3.97, 3.38, 35.42], [1.98, 1.94, 34.02], [1.98, 4.81, 34.04], [3.97, 3.33, 32.68], [3.97, 0.52, 32.54], [1.98, 4.79, 31.44], [1.98, 1.93, 31.1], [3.98, 3.51, 29.9]], "relaxed_positions_A": [[1.99, 2.5, 7.56], [3.98, 1.45, 6.86], [0.0, 0.02, 9.0], [1.99, 4.18, 9.18], [1.99, 2.84, 11.15], [0.0, 1.52, 11.08], [0.0, 0.0, 13.11], [1.99, 4.16, 13.11], [1.99, 2.85, 15.1], [0.0, 1.55, 15.1], [0.0, 0.0, 17.09], [1.99, 4.16, 17.09], [1.99, 2.85, 19.08], [0.0, 1.55, 19.08], [0.0, 0.0, 21.08], [1.99, 4.16, 21.08], [1.99, 2.85, 23.07], [0.0, 1.55, 23.07], [3.98, 0.05, 25.13], [1.99, 4.21, 25.0], [1.99, 2.92, 26.96], [3.98, 1.6, 27.17], [3.98, 0.64, 29.58], [1.99, 4.36, 28.85], [3.98, 3.33, 43.51], [1.99, 4.74, 42.26], [1.99, 1.88, 42.2], [3.98, 0.46, 40.97], [3.98, 3.33, 40.87], [1.99, 1.91, 39.52], [1.98, 4.79, 39.53], [3.98, 3.34, 38.15], [3.98, 0.48, 38.15], [1.98, 4.76, 36.75], [1.98, 1.91, 36.75], [3.98, 0.51, 35.34], [3.98, 3.35, 35.36], [1.98, 1.91, 34.02], [1.98, 4.78, 34.0], [3.98, 3.3, 32.61], [3.98, 0.49, 32.52], [1.98, 4.74, 31.42], [1.98, 1.91, 31.11], [3.98, 3.44, 29.8]], "largest_force_eV_per_A": 0.021}, "run_times": ["structure search with the learned potential PET-MAD and D3 (44 atoms): 114 s on 16 vCPUs (Intel Xeon).", "r²SCAN+rVV10 potentials and edges of a bulk crystal in our DFT code (4 atoms): 5 s on 16 vCPUs (AMD EPYC).", "HSE06 band edges of a bulk crystal in our DFT code (4 atoms): 8 s on 16 vCPUs (AMD EPYC).", "r²SCAN+rVV10 relaxation of a slab in our DFT code, 7 runs (20 to 44 atoms): 22 to 116 s each on 16 vCPUs (AMD EPYC, Intel Xeon).", "r²SCAN+rVV10 single point of a slab in our DFT code, 7 runs (20 to 44 atoms): 29 to 98 s each on 16 vCPUs (AMD EPYC, Intel Xeon)."]}